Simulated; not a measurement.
{"formula": "LaY3O6", "space_group": "C2", "property": "infrared spectrum", "method": {"name": "r²SCAN, from the harmonic vibrations at Γ and the Born charges", "program": "dft", "known_error": "In our tests of r²SCAN on 200 measured infrared and Raman lines of 41 crystals, half of the frequencies were within 1.6% and nine in ten within 7%, soft ones worst, but no intensity was compared with a measurement."}, "notes": ["By symmetry, the optical modes are 57A + 60B, seen in both Raman and infrared spectra.", "Only a few kinds of bond are examined in naming a mode's motion, so it may also stretch others.", "The lines are at their harmonic, transverse frequencies. Stability away from Γ wasn't calculated. Intensities are areas, averaged over directions and for a mole of the formula as it's written. A relative one has the largest as 100. Brackets give the direction of the field that is absorbed. Only the main shares of the kinetic energy are given.", "The remaining notes are on the crystal's structure and ground state.", "The gap in r²SCAN is typically 20 to 30% too narrow, by our tests."], "values": {"infrared_active_lines": 117, "strongest_line_cm-1": 339, "its_intensity_km_per_mol": 1051, "total_intensity_km_per_mol": 8635, "highest_polar_longitudinal_frequency_cm-1": 603, "lines": [{"frequency_cm-1": 90, "symmetry": "A (∥ b)", "relative_intensity": 0, "raman_active": true, "kinetic_energy": "La 76%, Y 17%"}, {"frequency_cm-1": 98, "symmetry": "B (⊥ b)", "relative_intensity": 0, "raman_active": true, "kinetic_energy": "La 61%, Y 31%"}, {"frequency_cm-1": 103, "symmetry": "B (⊥ b)", "relative_intensity": 0, "raman_active": true, "kinetic_energy": "La 65%, Y 29%"}, {"frequency_cm-1": 104, "symmetry": "A (∥ b)", "relative_intensity": 0, "raman_active": true, "kinetic_energy": "Y 58%, La 35%"}, {"frequency_cm-1": 107, "symmetry": "A (∥ b)", "relative_intensity": 0, "raman_active": true, "kinetic_energy": "La 55%, Y 39%"}, {"frequency_cm-1": 112, "symmetry": "B (⊥ b)", "relative_intensity": 0, "raman_active": true, "kinetic_energy": "La 59%, Y 35%"}, {"frequency_cm-1": 116, "symmetry": "B (⊥ b)", "relative_intensity": 0, "raman_active": true, "kinetic_energy": "Y 77%, La 15%"}, {"frequency_cm-1": 117, "symmetry": "B (⊥ b)", "relative_intensity": 0, "raman_active": true, "kinetic_energy": "Y 61%, La 32%"}, {"frequency_cm-1": 118, "symmetry": "B (⊥ b)", "relative_intensity": 0, "raman_active": true, "kinetic_energy": "Y 57%, La 34%"}, {"frequency_cm-1": 118, "symmetry": "A (∥ b)", "relative_intensity": 0, "raman_active": true, "kinetic_energy": "Y 60%, La 31%"}, {"frequency_cm-1": 122, "symmetry": "A (∥ b)", "relative_intensity": 0, "raman_active": true, "kinetic_energy": "Y 80%"}, {"frequency_cm-1": 131, "symmetry": "A (∥ b)", "relative_intensity": 0, "raman_active": true, "kinetic_energy": "Y 86%"}, {"frequency_cm-1": 136, "symmetry": "B (⊥ b)", "relative_intensity": 0, "raman_active": true, "kinetic_energy": "La 62%, Y 33%"}, {"frequency_cm-1": 138, "symmetry": "A (∥ b)", "relative_intensity": 0, "raman_active": true, "kinetic_energy": "La 54%, Y 38%"}, {"frequency_cm-1": 146, "symmetry": "B (⊥ b)", "relative_intensity": 1, "raman_active": true, "kinetic_energy": "Y 72%, La 23%"}, {"frequency_cm-1": 147, "symmetry": "A (∥ b)", "relative_intensity": 0, "raman_active": true, "kinetic_energy": "Y 86%"}, {"frequency_cm-1": 151, "symmetry": "B (⊥ b)", "relative_intensity": 0, "raman_active": true, "kinetic_energy": "Y 63%, La 32%"}, {"frequency_cm-1": 151, "symmetry": "A (∥ b)", "relative_intensity": 0, "raman_active": true, "kinetic_energy": "Y 67%, La 26%"}, {"frequency_cm-1": 154, "symmetry": "B (⊥ b)", "relative_intensity": 0, "raman_active": true, "kinetic_energy": "Y 67%, La 27%"}, {"frequency_cm-1": 155, "symmetry": "B (⊥ b)", "relative_intensity": 0, "raman_active": true, "kinetic_energy": "Y 73%, La 22%"}, {"frequency_cm-1": 157, "symmetry": "B (⊥ b)", "relative_intensity": 0, "raman_active": true, "kinetic_energy": "Y 75%, La 19%"}, {"frequency_cm-1": 160, "symmetry": "A (∥ b)", "relative_intensity": 0, "raman_active": true, "kinetic_energy": "Y 79%, La 17%"}, {"frequency_cm-1": 164, "symmetry": "B (⊥ b)", "relative_intensity": 0, "raman_active": true, "kinetic_energy": "Y 83%"}, {"frequency_cm-1": 171, "symmetry": "A (∥ b)", "relative_intensity": 0, "raman_active": true, "kinetic_energy": "Y 89%"}, {"frequency_cm-1": 173, "symmetry": "B (⊥ b)", "relative_intensity": 0, "raman_active": true, "kinetic_energy": "Y 82%"}, {"frequency_cm-1": 174, "symmetry": "A (∥ b)", "relative_intensity": 0, "raman_active": true, "kinetic_energy": "Y 78%"}, {"frequency_cm-1": 179, "symmetry": "B (⊥ b)", "relative_intensity": 0, "raman_active": true, "kinetic_energy": "Y 88%"}, {"frequency_cm-1": 186, "symmetry": "B (⊥ b)", "relative_intensity": 0, "raman_active": true, "kinetic_energy": "Y 83%"}, {"frequency_cm-1": 186, "symmetry": "A (∥ b)", "relative_intensity": 0, "raman_active": true, "kinetic_energy": "Y 87%"}, {"frequency_cm-1": 190, "symmetry": "A (∥ b)", "relative_intensity": 0, "raman_active": true, "kinetic_energy": "Y 84%"}, {"frequency_cm-1": 200, "symmetry": "A (∥ b)", "relative_intensity": 0, "raman_active": true, "kinetic_energy": "Y 47%, La 44%"}, {"frequency_cm-1": 207, "symmetry": "B (⊥ b)", "relative_intensity": 9, "raman_active": true, "kinetic_energy": "Y 63%, La 19%, O 18%"}, {"frequency_cm-1": 212, "symmetry": "A (∥ b)", "relative_intensity": 0, "raman_active": true, "kinetic_energy": "Y 74%"}, {"frequency_cm-1": 213, "symmetry": "B (⊥ b)", "relative_intensity": 0, "raman_active": true, "kinetic_energy": "Y 75%"}, {"frequency_cm-1": 215, "symmetry": "B (⊥ b)", "relative_intensity": 0, "raman_active": true, "kinetic_energy": "Y 64%, La 23%"}, {"frequency_cm-1": 218, "symmetry": "B (⊥ b)", "relative_intensity": 3, "raman_active": true, "kinetic_energy": "Y 70%, O 17%"}, {"frequency_cm-1": 222, "symmetry": "A (∥ b)", "relative_intensity": 1, "raman_active": true, "kinetic_energy": "Y 80%"}, {"frequency_cm-1": 223, "symmetry": "B (⊥ b)", "relative_intensity": 2, "raman_active": true, "kinetic_energy": "Y 75%"}, {"frequency_cm-1": 225, "symmetry": "A (∥ b)", "relative_intensity": 2, "raman_active": true, "kinetic_energy": "Y 76%"}, {"frequency_cm-1": 229, "symmetry": "A (∥ b)", "relative_intensity": 1, "raman_active": true, "kinetic_energy": "Y 81%"}, {"frequency_cm-1": 229, "symmetry": "B (⊥ b)", "relative_intensity": 2, "raman_active": true, "kinetic_energy": "Y 77%"}, {"frequency_cm-1": 234, "symmetry": "A (∥ b)", "relative_intensity": 0, "raman_active": true, "kinetic_energy": "Y 83%, O 16%"}, {"frequency_cm-1": 265, "symmetry": "B (⊥ b)", "relative_intensity": 53, "raman_active": true, "kinetic_energy": "O 77%, Y 22%", "motion": "stretches Y–O"}, {"frequency_cm-1": 267, "symmetry": "A (∥ b)", "relative_intensity": 49, "raman_active": true, "kinetic_energy": "O 69%, Y 27%", "motion": "stretches Y–O"}, {"frequency_cm-1": 269, "symmetry": "B (⊥ b)", "relative_intensity": 28, "raman_active": true, "kinetic_energy": "O 85%", "motion": "stretches Y–O"}, {"frequency_cm-1": 273, "symmetry": "B (⊥ b)", "relative_intensity": 11, "raman_active": true, "kinetic_energy": "Y 59%, O 27%"}, {"frequency_cm-1": 276, "symmetry": "B (⊥ b)", "relative_intensity": 0, "raman_active": true, "kinetic_energy": "Y 73%, O 15%"}, {"frequency_cm-1": 279, "symmetry": "A (∥ b)", "relative_intensity": 19, "raman_active": true, "kinetic_energy": "Y 64%, O 26%"}, {"frequency_cm-1": 285, "symmetry": "A (∥ b)", "relative_intensity": 1, "raman_active": true, "kinetic_energy": "O 91%", "motion": "stretches Y–O"}, {"frequency_cm-1": 285, "symmetry": "B (⊥ b)", "relative_intensity": 68, "raman_active": true, "kinetic_energy": "O 75%, Y 21%", "motion": "stretches Y–O"}, {"frequency_cm-1": 289, "symmetry": "B (⊥ b)", "relative_intensity": 8, "raman_active": true, "kinetic_energy": "O 88%", "motion": "stretches Y–O"}, {"frequency_cm-1": 293, "symmetry": "B (⊥ b)", "relative_intensity": 40, "raman_active": true, "kinetic_energy": "O 85%", "motion": "stretches Y–O"}, {"frequency_cm-1": 294, "symmetry": "A (∥ b)", "relative_intensity": 21, "raman_active": true, "kinetic_energy": "O 87%", "motion": "stretches Y–O"}, {"frequency_cm-1": 295, "symmetry": "B (⊥ b)", "relative_intensity": 4, "raman_active": true, "kinetic_energy": "O 81%, Y 16%"}, {"frequency_cm-1": 297, "symmetry": "A (∥ b)", "relative_intensity": 64, "raman_active": true, "kinetic_energy": "O 85%"}, {"frequency_cm-1": 300, "symmetry": "A (∥ b)", "relative_intensity": 1, "raman_active": true, "kinetic_energy": "O 93%", "motion": "stretches Y–O"}, {"frequency_cm-1": 300, "symmetry": "B (⊥ b)", "relative_intensity": 11, "raman_active": true, "kinetic_energy": "O 92%"}, {"frequency_cm-1": 301, "symmetry": "A (∥ b)", "relative_intensity": 3, "raman_active": true, "kinetic_energy": "O 92%"}, {"frequency_cm-1": 303, "symmetry": "B (⊥ b)", "relative_intensity": 22, "raman_active": true, "kinetic_energy": "O 92%", "motion": "stretches Y–O"}, {"frequency_cm-1": 306, "symmetry": "A (∥ b)", "relative_intensity": 4, "raman_active": true, "kinetic_energy": "O 94%"}, {"frequency_cm-1": 308, "symmetry": "A (∥ b)", "relative_intensity": 0, "raman_active": true, "kinetic_energy": "O 96%", "motion": "stretches Y–O"}, {"frequency_cm-1": 309, "symmetry": "B (⊥ b)", "relative_intensity": 6, "raman_active": true, "kinetic_energy": "O 90%"}, {"frequency_cm-1": 315, "symmetry": "B (⊥ b)", "relative_intensity": 2, "raman_active": true, "kinetic_energy": "O 93%"}, {"frequency_cm-1": 317, "symmetry": "B (⊥ b)", "relative_intensity": 44, "raman_active": true, "kinetic_energy": "O 92%", "motion": "stretches Y–O"}, {"frequency_cm-1": 319, "symmetry": "A (∥ b)", "relative_intensity": 3, "raman_active": true, "kinetic_energy": "O 93%", "motion": "stretches Y–O"}, {"frequency_cm-1": 321, "symmetry": "B (⊥ b)", "relative_intensity": 3, "raman_active": true, "kinetic_energy": "O 94%", "motion": "stretches Y–O"}, {"frequency_cm-1": 325, "symmetry": "A (∥ b)", "relative_intensity": 20, "raman_active": true, "kinetic_energy": "O 95%"}, {"frequency_cm-1": 328, "symmetry": "B (⊥ b)", "relative_intensity": 47, "raman_active": true, "kinetic_energy": "O 92%", "motion": "stretches Y–O"}, {"frequency_cm-1": 329, "symmetry": "B (⊥ b)", "relative_intensity": 2, "raman_active": true, "kinetic_energy": "O 94%", "motion": "stretches Y–O"}, {"frequency_cm-1": 330, "symmetry": "A (∥ b)", "relative_intensity": 1, "raman_active": true, "kinetic_energy": "O 95%", "motion": "stretches Y–O"}, {"frequency_cm-1": 332, "symmetry": "A (∥ b)", "relative_intensity": 24, "raman_active": true, "kinetic_energy": "O 93%", "motion": "stretches Y–O"}, {"frequency_cm-1": 333, "symmetry": "A (∥ b)", "relative_intensity": 5, "raman_active": true, "kinetic_energy": "O 96%", "motion": "stretches Y–O"}, {"frequency_cm-1": 333, "symmetry": "B (⊥ b)", "relative_intensity": 29, "raman_active": true, "kinetic_energy": "O 92%", "motion": "stretches Y–O"}, {"frequency_cm-1": 339, "symmetry": "B (⊥ b)", "relative_intensity": 100, "raman_active": true, "kinetic_energy": "O 88%", "motion": "stretches Y–O"}, {"frequency_cm-1": 342, "symmetry": "A (∥ b)", "relative_intensity": 19, "raman_active": true, "kinetic_energy": "O 92%"}, {"frequency_cm-1": 346, "symmetry": "B (⊥ b)", "relative_intensity": 10, "raman_active": true, "kinetic_energy": "O 92%", "motion": "stretches Y–O"}, {"frequency_cm-1": 347, "symmetry": "A (∥ b)", "relative_intensity": 10, "raman_active": true, "kinetic_energy": "O 92%", "motion": "stretches Y–O"}, {"frequency_cm-1": 355, "symmetry": "A (∥ b)", "relative_intensity": 0, "raman_active": true, "kinetic_energy": "O 93%", "motion": "stretches Y–O"}, {"frequency_cm-1": 358, "symmetry": "B (⊥ b)", "relative_intensity": 8, "raman_active": true, "kinetic_energy": "O 92%", "motion": "stretches Y–O"}, {"frequency_cm-1": 358, "symmetry": "A (∥ b)", "relative_intensity": 1, "raman_active": true, "kinetic_energy": "O 92%", "motion": "stretches Y–O"}, {"frequency_cm-1": 360, "symmetry": "A (∥ b)", "relative_intensity": 0, "raman_active": true, "kinetic_energy": "O 93%", "motion": "stretches Y–O"}, {"frequency_cm-1": 366, "symmetry": "A (∥ b)", "relative_intensity": 1, "raman_active": true, "kinetic_energy": "O 93%", "motion": "stretches Y–O"}, {"frequency_cm-1": 366, "symmetry": "B (⊥ b)", "relative_intensity": 3, "raman_active": true, "kinetic_energy": "O 95%"}, {"frequency_cm-1": 371, "symmetry": "B (⊥ b)", "relative_intensity": 2, "raman_active": true, "kinetic_energy": "O 96%", "motion": "stretches Y–O"}, {"frequency_cm-1": 380, "symmetry": "A (∥ b)", "relative_intensity": 1, "raman_active": true, "kinetic_energy": "O 94%", "motion": "stretches Y–O"}, {"frequency_cm-1": 384, "symmetry": "A (∥ b)", "relative_intensity": 2, "raman_active": true, "kinetic_energy": "O 94%", "motion": "stretches Y–O"}, {"frequency_cm-1": 387, "symmetry": "B (⊥ b)", "relative_intensity": 5, "raman_active": true, "kinetic_energy": "O 97%", "motion": "stretches Y–O"}, {"frequency_cm-1": 389, "symmetry": "B (⊥ b)", "relative_intensity": 3, "raman_active": true, "kinetic_energy": "O 96%", "motion": "stretches Y–O"}, {"frequency_cm-1": 396, "symmetry": "A (∥ b)", "relative_intensity": 4, "raman_active": true, "kinetic_energy": "O 97%", "motion": "stretches Y–O"}, {"frequency_cm-1": 408, "symmetry": "A (∥ b)", "relative_intensity": 0, "raman_active": true, "kinetic_energy": "O 97%", "motion": "stretches Y–O"}, {"frequency_cm-1": 410, "symmetry": "B (⊥ b)", "relative_intensity": 0, "raman_active": true, "kinetic_energy": "O 97%", "motion": "stretches Y–O"}, {"frequency_cm-1": 410, "symmetry": "A (∥ b)", "relative_intensity": 0, "raman_active": true, "kinetic_energy": "O 97%", "motion": "stretches Y–O"}, {"frequency_cm-1": 413, "symmetry": "B (⊥ b)", "relative_intensity": 0, "raman_active": true, "kinetic_energy": "O 97%", "motion": "stretches Y–O"}, {"frequency_cm-1": 418, "symmetry": "B (⊥ b)", "relative_intensity": 0, "raman_active": true, "kinetic_energy": "O 96%", "motion": "stretches Y–O"}, {"frequency_cm-1": 421, "symmetry": "A (∥ b)", "relative_intensity": 3, "raman_active": true, "kinetic_energy": "O 98%", "motion": "stretches Y–O"}, {"frequency_cm-1": 428, "symmetry": "B (⊥ b)", "relative_intensity": 4, "raman_active": true, "kinetic_energy": "O 98%", "motion": "stretches Y–O"}, {"frequency_cm-1": 431, "symmetry": "B (⊥ b)", "relative_intensity": 0, "raman_active": true, "kinetic_energy": "O 98%", "motion": "stretches Y–O"}, {"frequency_cm-1": 434, "symmetry": "A (∥ b)", "relative_intensity": 0, "raman_active": true, "kinetic_energy": "O 99%", "motion": "stretches Y–O"}, {"frequency_cm-1": 437, "symmetry": "B (⊥ b)", "relative_intensity": 1, "raman_active": true, "kinetic_energy": "O 99%", "motion": "stretches Y–O"}, {"frequency_cm-1": 447, "symmetry": "A (∥ b)", "relative_intensity": 0, "raman_active": true, "kinetic_energy": "O 98%", "motion": "stretches Y–O"}, {"frequency_cm-1": 456, "symmetry": "B (⊥ b)", "relative_intensity": 0, "raman_active": true, "kinetic_energy": "O 98%", "motion": "stretches Y–O"}, {"frequency_cm-1": 461, "symmetry": "B (⊥ b)", "relative_intensity": 0, "raman_active": true, "kinetic_energy": "O 99%", "motion": "stretches Y–O"}, {"frequency_cm-1": 498, "symmetry": "A (∥ b)", "relative_intensity": 0, "raman_active": true, "kinetic_energy": "O 94%"}, {"frequency_cm-1": 503, "symmetry": "A (∥ b)", "relative_intensity": 0, "raman_active": true, "kinetic_energy": "O 94%", "motion": "stretches Y–O"}, {"frequency_cm-1": 513, "symmetry": "B (⊥ b)", "relative_intensity": 0, "raman_active": true, "kinetic_energy": "O 95%", "motion": "stretches Y–O"}, {"frequency_cm-1": 514, "symmetry": "B (⊥ b)", "relative_intensity": 0, "raman_active": true, "kinetic_energy": "O 95%", "motion": "stretches Y–O"}, {"frequency_cm-1": 536, "symmetry": "B (⊥ b)", "relative_intensity": 4, "raman_active": true, "kinetic_energy": "O 94%", "motion": "stretches Y–O"}, {"frequency_cm-1": 540, "symmetry": "B (⊥ b)", "relative_intensity": 4, "raman_active": true, "kinetic_energy": "O 94%", "motion": "stretches Y–O"}, {"frequency_cm-1": 540, "symmetry": "A (∥ b)", "relative_intensity": 9, "raman_active": true, "kinetic_energy": "O 95%", "motion": "stretches Y–O and La–O"}, {"frequency_cm-1": 541, "symmetry": "A (∥ b)", "relative_intensity": 0, "raman_active": true, "kinetic_energy": "O 100%", "motion": "stretches Y–O"}, {"frequency_cm-1": 550, "symmetry": "A (∥ b)", "relative_intensity": 0, "raman_active": true, "kinetic_energy": "O 99%", "motion": "stretches Y–O"}, {"frequency_cm-1": 552, "symmetry": "A (∥ b)", "relative_intensity": 0, "raman_active": true, "kinetic_energy": "O 98%", "motion": "stretches Y–O"}, {"frequency_cm-1": 563, "symmetry": "A (∥ b)", "relative_intensity": 0, "raman_active": true, "kinetic_energy": "O 95%", "motion": "stretches Y–O"}, {"frequency_cm-1": 569, "symmetry": "B (⊥ b)", "relative_intensity": 0, "raman_active": true, "kinetic_energy": "O 96%", "motion": "stretches Y–O"}, {"frequency_cm-1": 572, "symmetry": "B (⊥ b)", "relative_intensity": 0, "raman_active": true, "kinetic_energy": "O 96%", "motion": "stretches Y–O"}, {"frequency_cm-1": 574, "symmetry": "A (∥ b)", "relative_intensity": 0, "raman_active": true, "kinetic_energy": "O 96%", "motion": "stretches Y–O"}, {"frequency_cm-1": 577, "symmetry": "A (∥ b)", "relative_intensity": 0, "raman_active": true, "kinetic_energy": "O 96%", "motion": "stretches Y–O"}]}, "structure": {"cell": {"a": 15.293, "b": 10.789, "c": 10.785, "beta": 134.85}, "sites": [["La", "2a", 0, 0, 0], ["La", "2a", 0, 0.4939, 0], ["La", "4c", 0.03, 0.7764, 0.2831], ["Y", "2b", 0, 0.0609, 0.5], ["Y", "2b", 0, 0.5543, 0.5], ["Y", "4c", 0.0344, 0.2758, 0.7812], ["Y", "4c", 0.2415, 0.2789, 0.7386], ["Y", "4c", 0.2485, 0.5261, 0.9667], ["Y", "4c", 0.2487, 0.0262, 0.5339], ["Y", "4c", 0.2497, 0.2742, 0.249], ["O", "4c", 0.1056, 0.4049, 0.7045], ["O", "4c", 0.114, 0.1517, 0.0087], ["O", "4c", 0.1152, 0.1755, 0.4747], ["O", "4c", 0.1156, 0.9096, 0.5266], ["O", "4c", 0.1232, 0.3699, 0.2684], ["O", "4c", 0.1227, 0.6482, 0.2189], ["O", "4c", 0.123, 0.6698, 0.7568], ["O", "4c", 0.1317, 0.8761, 0.993], ["O", "4c", 0.1519, 0.1361, 0.7811], ["O", "4c", 0.1534, 0.6302, 0.5256], ["O", "4c", 0.1565, 0.4112, 0.0219], ["O", "4c", 0.1591, 0.9171, 0.2917]], "relaxed_in": "r²SCAN", "starting_structure": "a guess, made by putting other elements into another crystal's structure, and relaxing or resizing it with learned potentials"}, "ground_state": {"method": "r²SCAN", "program": "dft", "energy_above_hull_meV_per_atom": 22, "magnetic_order": "none"}, "notes_on_the_results": {"notes": ["The Born charges, as means over directions and each element's atoms, are 3.95 for La, 3.67 for Y and −2.50 for O. A line's dipole needn't follow from the mean Born charges, since their principal values run from 2.85 to 4.29 for Y and from −3.08 to −2.13 for O."]}, "run_times": {"this_property": ["r²SCAN DFPT Γ-point phonons, permittivity and Born charges with their ground state (40 atoms, 24 k-points, further k-points of its own for the field's response): 4.6 min on 16 vCPUs (AMD EPYC)."]}}